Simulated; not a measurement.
{"series": "Thermal ALD from Ni(Me-amd)2 and AlH(CH3)2", "what_changes": "the film or its face", "about": "These values are gathered from the members' own records, and the series may have further members that aren't given here. A pair of members is compared in the methods that have both. The methods disagree on it if two put it in opposite orders, each by more than any stated margin, and it's otherwise too close to tell if one is within that margin. Signs are counted likewise. A percentage is null where the mean size is within the margin. Agreement between methods doesn't show that they're right.", "quantities": [{"quantity": "the lowest temperature at which the precursor by itself goes on depositing its metal, or a carbide, nitride, oxide or phosphide of it, in K", "methods_and_checks": ["Our own mean-field simulations of thermal ALD on one face of the film, every 25 °C from 50 to 650 °C, with rate constants from plane-wave DFT: rev-vdW-DF2's structures and vibrations, and each functional's single points. Doses are 10 Pa of the precursor for 2 s and 100 Pa of each co-reactant for 10 s. optB88-vdW is close kin to rev-vdW-DF2, and RPBE has no dispersion, which can give a molecule a false barrier to landing. The model has only the film's own surface and buries free carbon only where a quantity says so, so it can miss the decomposition that ends a real window. It assumes that by-products never return, so that an uphill cycle can run, that a dose of Si or B limits itself, and that just one layer of a compound film can react in a cycle, and mixes freely. It also assumes that H and a co-reactant's own species don't crowd the precursor's, though in DFT's layers they do. Many windows rest on that, so a note gives rev-vdW-DF2's value with shared crowding where it differs. Each cycle has its own list of steps, whose choice can change a carbon-bearing precursor's growth hundreds of times, and decide whether there is any. A full layer can jam, since a step's products need their whole size in it, which can give a false lack of growth. Growth can be very sensitive to those sizes: making one residue 7% smaller cut one cycle's a hundredfold, and giving fragments that differ only in H their own sizes, in place of one, moved some onsets by over 200 K, in several functionals alike. Growth counts as the film's where it's near its composition, the precursor doesn't go on depositing with its residues, and no one foreign solid stays favoured, with over one atom a nm² of its foreign elements on the face, through all the doses (in unlimited growth, the precursor's) of the last cycle, or of most of the last ones where they swing. One usually is after some dose, so a real film may be impure. Growth doesn't count as self-limited where a longer dose of the precursor, or of a co-reactant with Al or Zn, was found to raise the deposit steeply, to several layers. All four functionals put every checked deposition from a halide, a carbonyl or RuO4 too far uphill, by about half of its enthalpy's mean size, so a lack of growth, or etching, may be false even where they agree. This model missed our pass mark against published processes (70% of each outcome right, and temperatures within 50 K, better than guessing their median and 75% in order). So did an earlier version, whose cases guided its changes. It ran at its own doses, on flat faces, and is fitted to no case, but wasn't built blind to any. Growth counted, self-limited or not, at any temperature that the paper tried, unless one foreign solid stayed favoured. The figures are rev-vdW-DF2's. Its new cases are too few for a pass. Of 6 processes that grew the metal, it grew it in 3, but all of those are just old cases with one more dose. In 6 that grew an oxide or a nitride, it grew no metal, but nothing else either. For 7 precursors, its temperatures of decomposition were a mean 219 K from the published ones (42% of the absolute temperature; +162 K with its sign), or 120 K (23%; +40 K) if their carbon can become graphite, against 85 K for guessing their median. Many of the published ones are only upper bounds, and one is disputed. On the old cases, which are no test of the changes, it grew the metal in 19 of the 24 that did (RPBE in 4, and rev-vdW-DF2 in 2 if every adsorbate crowds every other), and wrongly in 3 of the 11 that didn't. It was off by 78 K (16%; +58 K) in 18 lowest reported temperatures of growth, against 47 K for guessing, and by 267 K (50%; +255 K) in 8 of decomposition, or 126 K (24%; +37 K) with graphite, against 86 K. Temperatures outside 50 to 650 °C count as those ends, and without graphite 9 of the 15 precursors didn't decompose below 650 °C. Most of the processes that grew the metal burn the ligands of Ru, Rh or Ir, and none confirms the model's growth from a chloride, or of a silicide or an aluminide. The model also missed our pass mark on published processes for Co, Cu, Ni, Pt, W and four nitrides, with no silicide or aluminide among them. They were listed beforehand, but the model was then changed after runs on closely related cycles, and a few weren't calculated. In rev-vdW-DF2 it grew the metal in 13 of 15 that did (7 if every adsorbate crowds every other, and 4 in RPBE), though two of those were only a Cu precursor's own decomposition. The count stayed at 13 until more of nitrogen's steps were added, which made it 14, but that came after these results had been seen, so the gain is no test. It grew the metal in just 2 of 12 more that had been set aside as poorer tests. It grew a conducting nitride in 2 of 10 that did, and only from 450 °C. Of 28 that gave an oxide, another nitride or nothing, it wrongly grew the conductor in 11 (4 with that crowding), and nothing in 14. With O₂ or O₃ as the only co-reactant, all 12 processes of Co, Cu, Ni and W really gave oxides, but it gave the metal in 7. It was off by a mean 122 K (23% of the absolute temperature; +89 K with its sign) in 11 lowest reported temperatures of growth, most of all on the nitrides, against 79 K for guessing their median. In 11 temperatures of decomposition, many only bounds and none on Cu or Ni, it was off by 264 K (51%; +264 K), or 135 K (26%; +84 K) with graphite, against 66 K. Those figures count as 650 °C the 2 that didn't grow below that, and the 7 that didn't decompose (1 with graphite)."], "members": [{"member": "NiAl(100)", "note": "Perhaps lower in rev-vdW-DF2. With shared crowding, 448 K. Any metal from the precursor by itself grows at this compound face's rates, though it would soon cover the face, so such growth may be false. As the precursor lands, a ligand already lets go of much of its hold on the metal, so its binding includes that, and its first barriers aren't those of the whole molecule. Whether a search finds such a form is partly chance, and can make similar precursors' binding differ by over 2 eV. The precursor's carbon has no sink in the model's main runs, so any that stays shuts the face, and limits the growth by assumption. A lack of deposition by the precursor alone, or a window's upper end, is therefore no sign that it's stable. In the other limit, if its carbon can also become graphite with no barrier, which may be too easy, the precursor alone first goes on depositing at 50 °C in rev-vdW-DF2. Only bare C atoms and chains become graphite, so any other fragments can jam the face, and delay that by over 100 K. Near or below the simulated amounts of C*, DFT's layers rebuild the face or react, so their saturation is unsure, and a real face may go on reacting.", "r²SCAN+rVV10": 373.0, "optB88-vdW": 348.0, "RPBE": 348.0}, {"member": "NiAl(110)", "note": "With shared crowding, 398 K. Any metal from the precursor by itself grows at this compound face's rates, though it would soon cover the face, so such growth may be false. As the precursor lands, a ligand already lets go of much of its hold on the metal, so its binding includes that, and its first barriers aren't those of the whole molecule. Whether a search finds such a form is partly chance, and can make similar precursors' binding differ by over 2 eV. The precursor's carbon has no sink in the model's main runs, so any that stays shuts the face, and limits the growth by assumption. A lack of deposition by the precursor alone, or a window's upper end, is therefore no sign that it's stable. In the other limit, if its carbon can also become graphite with no barrier, which may be too easy, the precursor alone first goes on depositing at 75 °C in rev-vdW-DF2. Only bare C atoms and chains become graphite, so any other fragments can jam the face, and delay that by over 100 K.", "rev-vdW-DF2": 348.0, "r²SCAN+rVV10": 598.0, "optB88-vdW": 398.0, "RPBE": 473.0}, {"member": "Ni₂Al₃(10-11)", "note": "No temperature can be given in r²SCAN+rVV10 and optB88-vdW. With shared crowding, none. Any metal from the precursor by itself grows at this compound face's rates, though it would soon cover the face, so such growth may be false. As the precursor lands, a ligand already lets go of much of its hold on the metal, so its binding includes that, and its first barriers aren't those of the whole molecule. Whether a search finds such a form is partly chance, and can make similar precursors' binding differ by over 2 eV. The precursor's carbon has no sink in the model's main runs, so any that stays shuts the face, and limits the growth by assumption. A lack of deposition by the precursor alone, or a window's upper end, is therefore no sign that it's stable. In the other limit, if its carbon can also become graphite with no barrier, which may be too easy, the precursor alone first goes on depositing at 100 °C in rev-vdW-DF2. Only bare C atoms and chains become graphite, so any other fragments can jam the face, and delay that by over 100 K. Near or below the simulated amounts of C* and N*, DFT's layers rebuild the face or react, so their saturation is unsure, and a real face may go on reacting.", "rev-vdW-DF2": 373.0, "RPBE": 373.0}]}, {"quantity": "the lowest temperature at which one dose of the precursor by itself leaves a C atom a nm² in broken ligands, in K", "methods_and_checks": ["Our own mean-field simulations of thermal ALD on one face of the film, every 25 °C from 50 to 650 °C, with rate constants from plane-wave DFT: rev-vdW-DF2's structures and vibrations, and each functional's single points. Doses are 10 Pa of the precursor for 2 s and 100 Pa of each co-reactant for 10 s. optB88-vdW is close kin to rev-vdW-DF2, and RPBE has no dispersion, which can give a molecule a false barrier to landing. The model has only the film's own surface and buries free carbon only where a quantity says so, so it can miss the decomposition that ends a real window. It assumes that by-products never return, so that an uphill cycle can run, that a dose of Si or B limits itself, and that just one layer of a compound film can react in a cycle, and mixes freely. It also assumes that H and a co-reactant's own species don't crowd the precursor's, though in DFT's layers they do. Many windows rest on that, so a note gives rev-vdW-DF2's value with shared crowding where it differs. Each cycle has its own list of steps, whose choice can change a carbon-bearing precursor's growth hundreds of times, and decide whether there is any. A full layer can jam, since a step's products need their whole size in it, which can give a false lack of growth. Growth can be very sensitive to those sizes: making one residue 7% smaller cut one cycle's a hundredfold, and giving fragments that differ only in H their own sizes, in place of one, moved some onsets by over 200 K, in several functionals alike. Growth counts as the film's where it's near its composition, the precursor doesn't go on depositing with its residues, and no one foreign solid stays favoured, with over one atom a nm² of its foreign elements on the face, through all the doses (in unlimited growth, the precursor's) of the last cycle, or of most of the last ones where they swing. One usually is after some dose, so a real film may be impure. Growth doesn't count as self-limited where a longer dose of the precursor, or of a co-reactant with Al or Zn, was found to raise the deposit steeply, to several layers. All four functionals put every checked deposition from a halide, a carbonyl or RuO4 too far uphill, by about half of its enthalpy's mean size, so a lack of growth, or etching, may be false even where they agree. This model missed our pass mark against published processes (70% of each outcome right, and temperatures within 50 K, better than guessing their median and 75% in order). So did an earlier version, whose cases guided its changes. It ran at its own doses, on flat faces, and is fitted to no case, but wasn't built blind to any. Growth counted, self-limited or not, at any temperature that the paper tried, unless one foreign solid stayed favoured. The figures are rev-vdW-DF2's. Its new cases are too few for a pass. Of 6 processes that grew the metal, it grew it in 3, but all of those are just old cases with one more dose. In 6 that grew an oxide or a nitride, it grew no metal, but nothing else either. For 7 precursors, its temperatures of decomposition were a mean 219 K from the published ones (42% of the absolute temperature; +162 K with its sign), or 120 K (23%; +40 K) if their carbon can become graphite, against 85 K for guessing their median. Many of the published ones are only upper bounds, and one is disputed. On the old cases, which are no test of the changes, it grew the metal in 19 of the 24 that did (RPBE in 4, and rev-vdW-DF2 in 2 if every adsorbate crowds every other), and wrongly in 3 of the 11 that didn't. It was off by 78 K (16%; +58 K) in 18 lowest reported temperatures of growth, against 47 K for guessing, and by 267 K (50%; +255 K) in 8 of decomposition, or 126 K (24%; +37 K) with graphite, against 86 K. Temperatures outside 50 to 650 °C count as those ends, and without graphite 9 of the 15 precursors didn't decompose below 650 °C. Most of the processes that grew the metal burn the ligands of Ru, Rh or Ir, and none confirms the model's growth from a chloride, or of a silicide or an aluminide. The model also missed our pass mark on published processes for Co, Cu, Ni, Pt, W and four nitrides, with no silicide or aluminide among them. They were listed beforehand, but the model was then changed after runs on closely related cycles, and a few weren't calculated. In rev-vdW-DF2 it grew the metal in 13 of 15 that did (7 if every adsorbate crowds every other, and 4 in RPBE), though two of those were only a Cu precursor's own decomposition. The count stayed at 13 until more of nitrogen's steps were added, which made it 14, but that came after these results had been seen, so the gain is no test. It grew the metal in just 2 of 12 more that had been set aside as poorer tests. It grew a conducting nitride in 2 of 10 that did, and only from 450 °C. Of 28 that gave an oxide, another nitride or nothing, it wrongly grew the conductor in 11 (4 with that crowding), and nothing in 14. With O₂ or O₃ as the only co-reactant, all 12 processes of Co, Cu, Ni and W really gave oxides, but it gave the metal in 7. It was off by a mean 122 K (23% of the absolute temperature; +89 K with its sign) in 11 lowest reported temperatures of growth, most of all on the nitrides, against 79 K for guessing their median. In 11 temperatures of decomposition, many only bounds and none on Cu or Ni, it was off by 264 K (51%; +264 K), or 135 K (26%; +84 K) with graphite, against 66 K. Those figures count as 650 °C the 2 that didn't grow below that, and the 7 that didn't decompose (1 with graphite)."], "members": [{"member": "NiAl(100)", "note": "Perhaps lower in rev-vdW-DF2, r²SCAN+rVV10, optB88-vdW and RPBE. Any metal from the precursor by itself grows at this compound face's rates, though it would soon cover the face, so such growth may be false. As the precursor lands, a ligand already lets go of much of its hold on the metal, so its binding includes that, and its first barriers aren't those of the whole molecule. Whether a search finds such a form is partly chance, and can make similar precursors' binding differ by over 2 eV. The precursor's carbon has no sink in the model's main runs, so any that stays shuts the face, and limits the growth by assumption. A lack of deposition by the precursor alone, or a window's upper end, is therefore no sign that it's stable. In the other limit, if its carbon can also become graphite with no barrier, which may be too easy, the precursor alone first goes on depositing at 50 °C in rev-vdW-DF2. Only bare C atoms and chains become graphite, so any other fragments can jam the face, and delay that by over 100 K. Near or below the simulated amounts of C*, DFT's layers rebuild the face or react, so their saturation is unsure, and a real face may go on reacting."}, {"member": "NiAl(110)", "note": "None up to 923 K in RPBE. Perhaps lower in r²SCAN+rVV10. With shared crowding, 398 K. Any metal from the precursor by itself grows at this compound face's rates, though it would soon cover the face, so such growth may be false. As the precursor lands, a ligand already lets go of much of its hold on the metal, so its binding includes that, and its first barriers aren't those of the whole molecule. Whether a search finds such a form is partly chance, and can make similar precursors' binding differ by over 2 eV. The precursor's carbon has no sink in the model's main runs, so any that stays shuts the face, and limits the growth by assumption. A lack of deposition by the precursor alone, or a window's upper end, is therefore no sign that it's stable. In the other limit, if its carbon can also become graphite with no barrier, which may be too easy, the precursor alone first goes on depositing at 75 °C in rev-vdW-DF2. Only bare C atoms and chains become graphite, so any other fragments can jam the face, and delay that by over 100 K.", "rev-vdW-DF2": 348.0, "optB88-vdW": 398.0}, {"member": "Ni₂Al₃(10-11)", "note": "Perhaps lower in rev-vdW-DF2, r²SCAN+rVV10, optB88-vdW and RPBE. Any metal from the precursor by itself grows at this compound face's rates, though it would soon cover the face, so such growth may be false. As the precursor lands, a ligand already lets go of much of its hold on the metal, so its binding includes that, and its first barriers aren't those of the whole molecule. Whether a search finds such a form is partly chance, and can make similar precursors' binding differ by over 2 eV. The precursor's carbon has no sink in the model's main runs, so any that stays shuts the face, and limits the growth by assumption. A lack of deposition by the precursor alone, or a window's upper end, is therefore no sign that it's stable. In the other limit, if its carbon can also become graphite with no barrier, which may be too easy, the precursor alone first goes on depositing at 100 °C in rev-vdW-DF2. Only bare C atoms and chains become graphite, so any other fragments can jam the face, and delay that by over 100 K. Near or below the simulated amounts of C* and N*, DFT's layers rebuild the face or react, so their saturation is unsure, and a real face may go on reacting."}]}, {"quantity": "the lowest temperature at which the precursor by itself goes on depositing if its carbon can also become graphite with no barrier, in K", "methods_and_checks": ["Our own mean-field simulations of thermal ALD on one face of the film, every 25 °C from 50 to 650 °C, with rate constants from plane-wave DFT: rev-vdW-DF2's structures and vibrations, and each functional's single points. Doses are 10 Pa of the precursor for 2 s and 100 Pa of each co-reactant for 10 s. optB88-vdW is close kin to rev-vdW-DF2, and RPBE has no dispersion, which can give a molecule a false barrier to landing. The model has only the film's own surface and buries free carbon only where a quantity says so, so it can miss the decomposition that ends a real window. It assumes that by-products never return, so that an uphill cycle can run, that a dose of Si or B limits itself, and that just one layer of a compound film can react in a cycle, and mixes freely. It also assumes that H and a co-reactant's own species don't crowd the precursor's, though in DFT's layers they do. Many windows rest on that, so a note gives rev-vdW-DF2's value with shared crowding where it differs. Each cycle has its own list of steps, whose choice can change a carbon-bearing precursor's growth hundreds of times, and decide whether there is any. A full layer can jam, since a step's products need their whole size in it, which can give a false lack of growth. Growth can be very sensitive to those sizes: making one residue 7% smaller cut one cycle's a hundredfold, and giving fragments that differ only in H their own sizes, in place of one, moved some onsets by over 200 K, in several functionals alike. Growth counts as the film's where it's near its composition, the precursor doesn't go on depositing with its residues, and no one foreign solid stays favoured, with over one atom a nm² of its foreign elements on the face, through all the doses (in unlimited growth, the precursor's) of the last cycle, or of most of the last ones where they swing. One usually is after some dose, so a real film may be impure. Growth doesn't count as self-limited where a longer dose of the precursor, or of a co-reactant with Al or Zn, was found to raise the deposit steeply, to several layers. All four functionals put every checked deposition from a halide, a carbonyl or RuO4 too far uphill, by about half of its enthalpy's mean size, so a lack of growth, or etching, may be false even where they agree. This model missed our pass mark against published processes (70% of each outcome right, and temperatures within 50 K, better than guessing their median and 75% in order). So did an earlier version, whose cases guided its changes. It ran at its own doses, on flat faces, and is fitted to no case, but wasn't built blind to any. Growth counted, self-limited or not, at any temperature that the paper tried, unless one foreign solid stayed favoured. The figures are rev-vdW-DF2's. Its new cases are too few for a pass. Of 6 processes that grew the metal, it grew it in 3, but all of those are just old cases with one more dose. In 6 that grew an oxide or a nitride, it grew no metal, but nothing else either. For 7 precursors, its temperatures of decomposition were a mean 219 K from the published ones (42% of the absolute temperature; +162 K with its sign), or 120 K (23%; +40 K) if their carbon can become graphite, against 85 K for guessing their median. Many of the published ones are only upper bounds, and one is disputed. On the old cases, which are no test of the changes, it grew the metal in 19 of the 24 that did (RPBE in 4, and rev-vdW-DF2 in 2 if every adsorbate crowds every other), and wrongly in 3 of the 11 that didn't. It was off by 78 K (16%; +58 K) in 18 lowest reported temperatures of growth, against 47 K for guessing, and by 267 K (50%; +255 K) in 8 of decomposition, or 126 K (24%; +37 K) with graphite, against 86 K. Temperatures outside 50 to 650 °C count as those ends, and without graphite 9 of the 15 precursors didn't decompose below 650 °C. Most of the processes that grew the metal burn the ligands of Ru, Rh or Ir, and none confirms the model's growth from a chloride, or of a silicide or an aluminide. The model also missed our pass mark on published processes for Co, Cu, Ni, Pt, W and four nitrides, with no silicide or aluminide among them. They were listed beforehand, but the model was then changed after runs on closely related cycles, and a few weren't calculated. In rev-vdW-DF2 it grew the metal in 13 of 15 that did (7 if every adsorbate crowds every other, and 4 in RPBE), though two of those were only a Cu precursor's own decomposition. The count stayed at 13 until more of nitrogen's steps were added, which made it 14, but that came after these results had been seen, so the gain is no test. It grew the metal in just 2 of 12 more that had been set aside as poorer tests. It grew a conducting nitride in 2 of 10 that did, and only from 450 °C. Of 28 that gave an oxide, another nitride or nothing, it wrongly grew the conductor in 11 (4 with that crowding), and nothing in 14. With O₂ or O₃ as the only co-reactant, all 12 processes of Co, Cu, Ni and W really gave oxides, but it gave the metal in 7. It was off by a mean 122 K (23% of the absolute temperature; +89 K with its sign) in 11 lowest reported temperatures of growth, most of all on the nitrides, against 79 K for guessing their median. In 11 temperatures of decomposition, many only bounds and none on Cu or Ni, it was off by 264 K (51%; +264 K), or 135 K (26%; +84 K) with graphite, against 66 K. Those figures count as 650 °C the 2 that didn't grow below that, and the 7 that didn't decompose (1 with graphite)."], "members": [{"member": "NiAl(100)", "note": "Perhaps lower in rev-vdW-DF2. With shared crowding, 448 K. Any metal from the precursor by itself grows at this compound face's rates, though it would soon cover the face, so such growth may be false. As the precursor lands, a ligand already lets go of much of its hold on the metal, so its binding includes that, and its first barriers aren't those of the whole molecule. Whether a search finds such a form is partly chance, and can make similar precursors' binding differ by over 2 eV. The precursor's carbon has no sink in the model's main runs, so any that stays shuts the face, and limits the growth by assumption. A lack of deposition by the precursor alone, or a window's upper end, is therefore no sign that it's stable. In the other limit, if its carbon can also become graphite with no barrier, which may be too easy, the precursor alone first goes on depositing at 50 °C in rev-vdW-DF2. Only bare C atoms and chains become graphite, so any other fragments can jam the face, and delay that by over 100 K. Near or below the simulated amounts of C*, DFT's layers rebuild the face or react, so their saturation is unsure, and a real face may go on reacting.", "r²SCAN+rVV10": 373.0, "optB88-vdW": 348.0, "RPBE": 348.0}, {"member": "NiAl(110)", "note": "With shared crowding, 398 K. Any metal from the precursor by itself grows at this compound face's rates, though it would soon cover the face, so such growth may be false. As the precursor lands, a ligand already lets go of much of its hold on the metal, so its binding includes that, and its first barriers aren't those of the whole molecule. Whether a search finds such a form is partly chance, and can make similar precursors' binding differ by over 2 eV. The precursor's carbon has no sink in the model's main runs, so any that stays shuts the face, and limits the growth by assumption. A lack of deposition by the precursor alone, or a window's upper end, is therefore no sign that it's stable. In the other limit, if its carbon can also become graphite with no barrier, which may be too easy, the precursor alone first goes on depositing at 75 °C in rev-vdW-DF2. Only bare C atoms and chains become graphite, so any other fragments can jam the face, and delay that by over 100 K.", "rev-vdW-DF2": 348.0, "r²SCAN+rVV10": 598.0, "optB88-vdW": 398.0, "RPBE": 473.0}, {"member": "Ni₂Al₃(10-11)", "note": "No temperature can be given in r²SCAN+rVV10 and optB88-vdW. With shared crowding, none. Any metal from the precursor by itself grows at this compound face's rates, though it would soon cover the face, so such growth may be false. As the precursor lands, a ligand already lets go of much of its hold on the metal, so its binding includes that, and its first barriers aren't those of the whole molecule. Whether a search finds such a form is partly chance, and can make similar precursors' binding differ by over 2 eV. The precursor's carbon has no sink in the model's main runs, so any that stays shuts the face, and limits the growth by assumption. A lack of deposition by the precursor alone, or a window's upper end, is therefore no sign that it's stable. In the other limit, if its carbon can also become graphite with no barrier, which may be too easy, the precursor alone first goes on depositing at 100 °C in rev-vdW-DF2. Only bare C atoms and chains become graphite, so any other fragments can jam the face, and delay that by over 100 K. Near or below the simulated amounts of C* and N*, DFT's layers rebuild the face or react, so their saturation is unsure, and a real face may go on reacting.", "rev-vdW-DF2": 373.0, "RPBE": 373.0}]}, {"quantity": "the width of the film's window of self-limited growth up to 400 °C, in K (25 for each temperature in it)", "methods_and_checks": ["Our own mean-field simulations of thermal ALD on one face of the film, every 25 °C from 50 to 650 °C, with rate constants from plane-wave DFT: rev-vdW-DF2's structures and vibrations, and each functional's single points. Doses are 10 Pa of the precursor for 2 s and 100 Pa of each co-reactant for 10 s. optB88-vdW is close kin to rev-vdW-DF2, and RPBE has no dispersion, which can give a molecule a false barrier to landing. The model has only the film's own surface and buries free carbon only where a quantity says so, so it can miss the decomposition that ends a real window. It assumes that by-products never return, so that an uphill cycle can run, that a dose of Si or B limits itself, and that just one layer of a compound film can react in a cycle, and mixes freely. It also assumes that H and a co-reactant's own species don't crowd the precursor's, though in DFT's layers they do. Many windows rest on that, so a note gives rev-vdW-DF2's value with shared crowding where it differs. Each cycle has its own list of steps, whose choice can change a carbon-bearing precursor's growth hundreds of times, and decide whether there is any. A full layer can jam, since a step's products need their whole size in it, which can give a false lack of growth. Growth can be very sensitive to those sizes: making one residue 7% smaller cut one cycle's a hundredfold, and giving fragments that differ only in H their own sizes, in place of one, moved some onsets by over 200 K, in several functionals alike. Growth counts as the film's where it's near its composition, the precursor doesn't go on depositing with its residues, and no one foreign solid stays favoured, with over one atom a nm² of its foreign elements on the face, through all the doses (in unlimited growth, the precursor's) of the last cycle, or of most of the last ones where they swing. One usually is after some dose, so a real film may be impure. Growth doesn't count as self-limited where a longer dose of the precursor, or of a co-reactant with Al or Zn, was found to raise the deposit steeply, to several layers. All four functionals put every checked deposition from a halide, a carbonyl or RuO4 too far uphill, by about half of its enthalpy's mean size, so a lack of growth, or etching, may be false even where they agree. This model missed our pass mark against published processes (70% of each outcome right, and temperatures within 50 K, better than guessing their median and 75% in order). So did an earlier version, whose cases guided its changes. It ran at its own doses, on flat faces, and is fitted to no case, but wasn't built blind to any. Growth counted, self-limited or not, at any temperature that the paper tried, unless one foreign solid stayed favoured. The figures are rev-vdW-DF2's. Its new cases are too few for a pass. Of 6 processes that grew the metal, it grew it in 3, but all of those are just old cases with one more dose. In 6 that grew an oxide or a nitride, it grew no metal, but nothing else either. For 7 precursors, its temperatures of decomposition were a mean 219 K from the published ones (42% of the absolute temperature; +162 K with its sign), or 120 K (23%; +40 K) if their carbon can become graphite, against 85 K for guessing their median. Many of the published ones are only upper bounds, and one is disputed. On the old cases, which are no test of the changes, it grew the metal in 19 of the 24 that did (RPBE in 4, and rev-vdW-DF2 in 2 if every adsorbate crowds every other), and wrongly in 3 of the 11 that didn't. It was off by 78 K (16%; +58 K) in 18 lowest reported temperatures of growth, against 47 K for guessing, and by 267 K (50%; +255 K) in 8 of decomposition, or 126 K (24%; +37 K) with graphite, against 86 K. Temperatures outside 50 to 650 °C count as those ends, and without graphite 9 of the 15 precursors didn't decompose below 650 °C. Most of the processes that grew the metal burn the ligands of Ru, Rh or Ir, and none confirms the model's growth from a chloride, or of a silicide or an aluminide. The model also missed our pass mark on published processes for Co, Cu, Ni, Pt, W and four nitrides, with no silicide or aluminide among them. They were listed beforehand, but the model was then changed after runs on closely related cycles, and a few weren't calculated. In rev-vdW-DF2 it grew the metal in 13 of 15 that did (7 if every adsorbate crowds every other, and 4 in RPBE), though two of those were only a Cu precursor's own decomposition. The count stayed at 13 until more of nitrogen's steps were added, which made it 14, but that came after these results had been seen, so the gain is no test. It grew the metal in just 2 of 12 more that had been set aside as poorer tests. It grew a conducting nitride in 2 of 10 that did, and only from 450 °C. Of 28 that gave an oxide, another nitride or nothing, it wrongly grew the conductor in 11 (4 with that crowding), and nothing in 14. With O₂ or O₃ as the only co-reactant, all 12 processes of Co, Cu, Ni and W really gave oxides, but it gave the metal in 7. It was off by a mean 122 K (23% of the absolute temperature; +89 K with its sign) in 11 lowest reported temperatures of growth, most of all on the nitrides, against 79 K for guessing their median. In 11 temperatures of decomposition, many only bounds and none on Cu or Ni, it was off by 264 K (51%; +264 K), or 135 K (26%; +84 K) with graphite, against 66 K. Those figures count as 650 °C the 2 that didn't grow below that, and the 7 that didn't decompose (1 with graphite)."], "members": [{"member": "NiAl(100)", "note": "Any metal from the precursor by itself grows at this compound face's rates, though it would soon cover the face, so such growth may be false. As the precursor lands, a ligand already lets go of much of its hold on the metal, so its binding includes that, and its first barriers aren't those of the whole molecule. Whether a search finds such a form is partly chance, and can make similar precursors' binding differ by over 2 eV. The precursor's carbon has no sink in the model's main runs, so any that stays shuts the face, and limits the growth by assumption. A lack of deposition by the precursor alone, or a window's upper end, is therefore no sign that it's stable. In the other limit, if its carbon can also become graphite with no barrier, which may be too easy, the precursor alone first goes on depositing at 50 °C in rev-vdW-DF2. Only bare C atoms and chains become graphite, so any other fragments can jam the face, and delay that by over 100 K. At 225 °C in RPBE the cycles don't settle, but swing, and their mean is given. Such swings need the model's uniform layer, and may not be real. In rev-vdW-DF2 at 250 to 350 °C a dose converts or removes nearly all of the main solid in the one layer within reach, so with a deeper reach it might go on. Near or below the simulated amounts of C*, DFT's layers rebuild the face or react, so their saturation is unsure, and a real face may go on reacting.", "rev-vdW-DF2": 0.0, "r²SCAN+rVV10": 0.0, "optB88-vdW": 0.0, "RPBE": 0.0}, {"member": "NiAl(110)", "note": "Any metal from the precursor by itself grows at this compound face's rates, though it would soon cover the face, so such growth may be false. As the precursor lands, a ligand already lets go of much of its hold on the metal, so its binding includes that, and its first barriers aren't those of the whole molecule. Whether a search finds such a form is partly chance, and can make similar precursors' binding differ by over 2 eV. The precursor's carbon has no sink in the model's main runs, so any that stays shuts the face, and limits the growth by assumption. A lack of deposition by the precursor alone, or a window's upper end, is therefore no sign that it's stable. In the other limit, if its carbon can also become graphite with no barrier, which may be too easy, the precursor alone first goes on depositing at 75 °C in rev-vdW-DF2. Only bare C atoms and chains become graphite, so any other fragments can jam the face, and delay that by over 100 K. Near or below the simulated amounts of Al(CH3)*, DFT's layers rebuild the face or react, so their saturation is unsure, and a real face may go on reacting.", "rev-vdW-DF2": 0.0, "r²SCAN+rVV10": 0.0, "optB88-vdW": 0.0, "RPBE": 0.0}, {"member": "Ni₂Al₃(10-11)", "note": "Any metal from the precursor by itself grows at this compound face's rates, though it would soon cover the face, so such growth may be false. As the precursor lands, a ligand already lets go of much of its hold on the metal, so its binding includes that, and its first barriers aren't those of the whole molecule. Whether a search finds such a form is partly chance, and can make similar precursors' binding differ by over 2 eV. The precursor's carbon has no sink in the model's main runs, so any that stays shuts the face, and limits the growth by assumption. A lack of deposition by the precursor alone, or a window's upper end, is therefore no sign that it's stable. In the other limit, if its carbon can also become graphite with no barrier, which may be too easy, the precursor alone first goes on depositing at 100 °C in rev-vdW-DF2. Only bare C atoms and chains become graphite, so any other fragments can jam the face, and delay that by over 100 K. At 225 °C in rev-vdW-DF2; 75 and 225 °C in optB88-vdW the cycles don't settle, but swing, and their mean is given. Such swings need the model's uniform layer, and may not be real. In rev-vdW-DF2 at 75 to 150, 225 to 275 and 325 to 400 °C a dose converts or removes nearly all of the main solid in the one layer within reach, so with a deeper reach it might go on. Near or below the simulated amounts of C* and N*, DFT's layers rebuild the face or react, so their saturation is unsure, and a real face may go on reacting.", "rev-vdW-DF2": 0.0, "r²SCAN+rVV10": 0.0, "optB88-vdW": 0.0, "RPBE": 0.0}], "agreement": {"margin": 25.0, "all methods but RPBE": {"on_each_member's_sign": {"agree": 0, "disagree": 0, "too_close_to_tell": 3}, "on_each_pair's_order": {"agree": 0, "disagree": 0, "too_close_to_tell": 3}}, "all methods": {"on_each_member's_sign": {"agree": 0, "disagree": 0, "too_close_to_tell": 3}, "on_each_pair's_order": {"agree": 0, "disagree": 0, "too_close_to_tell": 3}}, "r²SCAN+rVV10 against rev-vdW-DF2": {"on_each_member's_sign": {"agree": 0, "disagree": 0, "too_close_to_tell": 3}, "on_each_pair's_order": {"agree": 0, "disagree": 0, "too_close_to_tell": 3}, "mean_difference": 0.0, "mean_absolute_difference_as_percent_of_the_mean_size": null, "mean_absolute_difference_in_changes_between_members_as_percent_of_their_mean_size": null}, "optB88-vdW against rev-vdW-DF2": {"on_each_member's_sign": {"agree": 0, "disagree": 0, "too_close_to_tell": 3}, "on_each_pair's_order": {"agree": 0, "disagree": 0, "too_close_to_tell": 3}, "mean_difference": 0.0, "mean_absolute_difference_as_percent_of_the_mean_size": null, "mean_absolute_difference_in_changes_between_members_as_percent_of_their_mean_size": null}, "RPBE against rev-vdW-DF2": {"on_each_member's_sign": {"agree": 0, "disagree": 0, "too_close_to_tell": 3}, "on_each_pair's_order": {"agree": 0, "disagree": 0, "too_close_to_tell": 3}, "mean_difference": 0.0, "mean_absolute_difference_as_percent_of_the_mean_size": null, "mean_absolute_difference_in_changes_between_members_as_percent_of_their_mean_size": null}}}]}